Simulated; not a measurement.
{"property": "nucleation of a metal on a surface: a small cluster, flat against heaped", "metal": "Fe", "atoms": 5, "substrate": "β-Si₃N₄(10-10) with 4.5 NH₂ and 4.5 NH per nm²", "series": ["Fe clusters on β-Si₃N₄(10-10) with 4.5 NH₂ and 4.5 NH per nm², by the number of atoms", "Clusters of 5 atoms on β-Si₃N₄(10-10) with 4.5 NH₂ and 4.5 NH per nm², by the metal", "Clusters of 5 Fe atoms, by the substrate"], "slab": "The slab was cut from the bulk crystal, with six planes of Si. Its lowest layers are held at the bulk's places, and their cut bonds are capped with H. Its top was annealed with the learned potential PET-MAD-S 1.6, and r²SCAN+rVV10 then chose among several forms. Its cell has 120 atoms.", "method": "Plane-wave PAW DFT, with a dipole correction, a 2×2 k-mesh and 0.03 eV of Gaussian smearing, from which the energies are extrapolated to none. r²SCAN+rVV10 (cutoff 510 eV) chose the structures. PBEsol (510 eV) and rev-vdW-DF2 (510 eV) relaxed those again wherever they give a value, with no wider search. All are on r²SCAN+rVV10's lattice. In the DFT code each final energy had a search for lower electronic states with collinear spins, which doesn't try every magnetic order. There is no spin–orbit, zero-point or thermal term, and no vibrations were calculated. The free atom is in each method's lowest state, which needn't be the real atom's.", "search": "The learned potentials PET-MAD-S v1.6.0 and PET-OMat-S v1.0.0 (with D3) and a third one relaxed 566 random, grown and altered starts, and any that split or came within 4.3 Å of its periodic image was dropped. r²SCAN+rVV10 at 450 eV on a 1×1 k-mesh shifted off Γ began to relax 22 of their low structures, and went on with 7, of which 2 had the full settings. A potential also chose some of the relaxations' steps, but every structure here ends on DFT's own forces (at most 0.06 eV/Å, or 0.08 in the other relaxed methods).", "definitions": "A cluster is heaped if an atom sits on top of others, or stands over 1.2 Å above one and clearly further from the slab, so an upright one counts. Any other is called flat, and can be tilted, puckered or even three-dimensional. Either may be a saddle. One under which a bond of the slab has parted counts apart, as reacted. Reactions, alloying and defects weren't searched for. But for their difference, the energies are of the lower of flat and heaped, and a positive binding is a gain.", "known_errors": "This method missed our own marks against measurements. In r²SCAN+rVV10, dimers' binding on metals had a median error of 47% (0.09 eV; always guessing the measured median gives 34%), too strong in 6 of 14, with the right sign in 10 of 11 changes over 0.1 eV. Lone atoms' binding, nearly all on metals, had a median error of 26% (0.53 eV; always guessing the measured median gives 15%), too strong in 21 of 26, with the right sign in 48 of 62 changes over 0.1 eV. Whether the flat cluster of six is the lower gave the observed wetting in 50 of 59 pairs, and wrongly said 'wets' in 9 and 'does not wet' in 0, while guessing that metals alone are wetted gets 50. No nitride, silica or passivated face was among these. A search of twice the effort from another seed, on 25 random pairs of this sort, ended over 0.1 eV lower for 8 of 129 structures and as much higher for 1 (by at most 1.2 eV, or 11% of that one's binding against free atoms). It found 6 forms that the first hadn't, and missed 3. With a denser mesh (and a metal one layer thicker) or a wider sheet, the binding per atom of 12 clusters of four against free atoms moved by at most 0.09 eV (2%). Heaped less flat moved by at most 0.11 eV (10% of its mean size), but for one case whose new search missed the lowest heap, by 2.0 eV.", "doubts": ["Some of these results are doubtful; see the notes after them."], "note": "Its flat form's atoms differ in height by 1.1 Å, so that form isn't a level layer. Its heaped form reaches 0.9 Å deeper than the flat one, into the surface or a hollow of it, and so isn't a mound on top.", "energies_eV": {"heaped less flat, for the whole cluster (positive if flat is lower)": {"r²SCAN+rVV10": -1.6, "PBEsol": -2.13}, "binding per atom, against lone adatoms": {"r²SCAN+rVV10": 1.51, "PBEsol": 2.32, "rev-vdW-DF2": 1.94}, "binding of the last atom, against a lone adatom": {"r²SCAN+rVV10": 2.46, "PBEsol": 3.4, "rev-vdW-DF2": 2.84}, "energy per atom over the bulk metal": {"r²SCAN+rVV10": 2.1, "PBEsol": 2.16, "rev-vdW-DF2": 1.99}, "binding per atom, against free atoms": {"r²SCAN+rVV10": 2.78, "PBEsol": 3.5, "rev-vdW-DF2": 3.04}, "binding against two clusters, of 3 and 2 atoms": {"r²SCAN+rVV10": 3.7, "PBEsol": 3.82, "rev-vdW-DF2": 3.64}}, "agreement_on_the_sign": {"heaped less flat, for the whole cluster (positive if flat is lower)": "all 2 methods agree", "binding per atom, against lone adatoms": "all 3 methods agree"}, "changes_of_form": ["In rev-vdW-DF2 the flat cluster became heaped."], "structures_in_r²SCAN+rVV10": {"surface_cell_ang": [[11.56, 0.0], [-1.57, 11.45]], "flat": {"shape": "three-dimensional", "raised_atoms": 0, "distances_between_neighbours_ang": [2.23, 2.29, 2.35, 2.36, 2.37, 2.39, 2.41], "each_atom's_nearest_in_the_slab_ang": ["N 2.14", "H 2.83, H 3.24", "H 2.62", "N 2.14", "N 2.09"], "heights_over_the_clean_slab's_highest_atom_but_H_ang": [1.21, 1.55, 1.33, 0.41, 0.83], "largest_move_of_a_slab_atom_but_H_ang": 0.27, "bader_charge_e": 0.1, "atoms'_Hirshfeld_moments_muB": [3.2, 3.2, 3.4, 3.1, 3.0], "moment_of_the_cell_muB": 16.0, "highest_filled_and_lowest_empty_level_on_the_mesh_from_the_vacuum_eV": [-3.25, -2.62], "binding_within_the_cluster_lifted_off_and_frozen_eV": 9.23, "binding_of_that_frozen_cluster_to_the_slab_eV": 3.08, "distance_to_its_periodic_image_ang": 7.5, "atoms_from_its_middle_ang": ["Fe -1.32 -1.01 0.14", "Fe 0.86 -0.06 0.48", "Fe -1.00 1.35 0.26", "Fe 1.00 2.00 -0.66", "Fe 0.46 -2.29 -0.24"], "nearest_slab_atoms_ang": ["N -0.29 -4.06 -1.04", "N 2.43 3.54 -1.05", "N -2.66 -2.18 -1.04", "H -1.18 -4.21 -0.57", "H 3.29 3.12 -0.68", "H -3.58 -1.74 -0.82", "H -1.15 1.32 -2.35", "H 0.30 -4.88 -0.80", "H -2.72 -3.13 -0.68", "H -0.17 4.42 -0.71", "H 2.23 4.41 -0.58", "H 0.78 -0.41 -2.32", "N 1.41 2.44 -3.44", "H 3.70 0.93 -0.71", "Si 2.49 3.65 -2.81", "H 2.73 -2.08 -2.39", "H -4.20 0.20 -0.50", "Si -0.33 -4.00 -2.81", "N -0.92 -2.45 -3.27", "Si -2.53 -2.09 -2.80"]}, "heaped": {"shape": "three-dimensional", "raised_atoms": 2, "distances_between_neighbours_ang": [2.33, 2.34, 2.34, 2.36, 2.38, 2.38, 2.38, 2.39, 2.39], "each_atom's_nearest_in_the_slab_ang": ["N 2.11", "H 2.86, H 3.18", "N 2.17, H 2.22, N 2.31, H 2.43", "H 3.33", "N 2.12"], "heights_over_the_clean_slab's_highest_atom_but_H_ang": [0.98, 1.41, -0.51, 1.64, 0.71], "largest_move_of_a_slab_atom_but_H_ang": 0.3, "bader_charge_e": 0.12, "atoms'_Hirshfeld_moments_muB": [3.2, 3.3, 2.8, 3.4, 3.0], "moment_of_the_cell_muB": 16.0, "highest_filled_and_lowest_empty_level_on_the_mesh_from_the_vacuum_eV": [-3.03, -2.45], "binding_within_the_cluster_lifted_off_and_frozen_eV": 10.84, "binding_of_that_frozen_cluster_to_the_slab_eV": 3.07, "distance_to_its_periodic_image_ang": 9.4, "atoms_from_its_middle_ang": ["Fe -1.27 -1.43 0.14", "Fe -0.93 0.85 0.56", "Fe 0.06 -0.14 -1.36", "Fe 0.86 -0.72 0.79", "Fe 1.28 1.43 -0.13"], "nearest_slab_atoms_ang": ["N -2.47 -2.88 -0.81", "N 2.61 2.94 -0.81", "N 1.07 -1.02 -3.06", "H -1.55 1.13 -2.21", "N -1.09 0.86 -3.10", "H 1.65 -1.61 -2.46", "H -3.42 -2.70 -0.49", "H 2.26 3.81 -0.42", "H -2.12 -3.79 -0.50", "H 3.53 2.72 -0.43", "H -0.08 3.72 -0.49", "H 3.73 0.37 -0.49", "H -3.91 -0.60 -0.31", "H 0.01 -3.96 -0.32", "N 1.58 1.80 -3.29", "Si 2.12 0.21 -3.74", "Si 2.63 2.98 -2.58", "Si -2.38 -2.77 -2.55", "Si -0.08 2.11 -3.74", "Si 0.14 -2.09 -4.09"]}}, "lone_adatom": {"binding_against_the_free_atom_eV": {"r²SCAN+rVV10": 1.27, "PBEsol": 1.18, "rev-vdW-DF2": 1.1}, "in_r²SCAN+rVV10": {"each_atom's_nearest_in_the_slab_ang": ["N 2.07"], "heights_over_the_clean_slab's_highest_atom_but_H_ang": [0.84], "largest_move_of_a_slab_atom_but_H_ang": 0.3, "bader_charge_e": 0.0, "atoms'_Hirshfeld_moments_muB": [3.9], "moment_of_the_cell_muB": 4.0, "highest_filled_and_lowest_empty_level_on_the_mesh_from_the_vacuum_eV": [-3.53, -1.5]}}, "free_atom's_unpaired_electrons": {"r²SCAN+rVV10": 4.0, "PBEsol": 4.0, "rev-vdW-DF2": 4.0, "HSE06+D3(BJ)": 4.0}, "bulk_metal_cohesive_energy_eV": {"r²SCAN+rVV10": 4.88, "PBEsol": 5.66, "rev-vdW-DF2": 5.03}, "clean_slab_in_r²SCAN+rVV10": {"band_edges_from_the_vacuum_on_a_2x2_mesh_through_Gamma_eV": [-4.8, -0.71]}, "other_runs": "Those of the lone adatom, the clean slab and the other references are in this pair's record of two atoms, and each smaller cluster's in its own.", "notes_on_the_results": {"doubts": ["Under the lone adatom, a slab atom over 4.5 Å away moved by 1.3 Å, so its energy may include a change of the surface itself.", "An atom of the heaped cluster of 4 lies 0.6 Å below the slab's highest atom but H, and so in the surface or a hollow of it.", "Under the flat cluster, a slab atom over 4.5 Å away moved by 0.9 Å, so its energy may include a change of the surface itself.", "With 1, 3 and 4 Fe a reacted structure lies lower in r²SCAN+rVV10, so the intact ones that the energies use are only metastable."]}, "run_times": ["relaxations with a learned potential, and not DFT, 5 runs (125 atoms): 2 to 28 s each on one shared H100.", "search for a cluster's structures on the learned potential PET-MAD-S v1.6.0 (125 atoms): 1,953 s on 8 vCPUs (Intel Xeon).", "search for a cluster's structures on the learned potential PET-OMat-S v1.0.0 (125 atoms): 1,093 s on 8 vCPUs (Intel Xeon).", "r²SCAN+rVV10 points of a first look at a cluster, in the DFT code, 9 runs (125 atoms): 12 to 18 s each on one H100.", "r²SCAN+rVV10 points of a first look at a cluster (first steps chosen on PET-MAD-S v1.6.0, corrected to them), in the DFT code, 10 runs (125 atoms): 20 to 29 s each on one H100.", "r²SCAN+rVV10 points of a first look at a cluster (first steps chosen on PET-OMat-S v1.0.0, corrected to them), in the DFT code, 3 runs (125 atoms): 21 to 34 s each on one H100.", "r²SCAN+rVV10 points that relax a cluster (first steps chosen on PET-OMat-S v1.0.0, corrected to them), in the DFT code, 2 runs (125 atoms): 24 to 46 s each on one H100.", "r²SCAN+rVV10 points that relax a cluster, in the DFT code, 2 runs (125 atoms): 15 to 20 s each on one H100.", "r²SCAN+rVV10 points that relax a cluster (first steps chosen on PET-MAD-S v1.6.0, corrected to them), in the DFT code, 3 runs (125 atoms): 42 to 79 s each on one H100.", "r²SCAN+rVV10 points that relax a cluster, with the search for lower states (first steps chosen on PET-OMat-S v1.0.0, corrected to them), in the DFT code (125 atoms): 107 s on one H100.", "r²SCAN+rVV10 points that relax a cluster, with the search for lower states, in the DFT code (125 atoms): 69 s on one H100.", "PBEsol points that relax a cluster, with the search for lower states (first steps chosen on PET-OMat-S v1.0.0, corrected to them), in the DFT code (125 atoms): 65 s on one H100.", "rev-vdW-DF2 points that relax a cluster, with the search for lower states (first steps chosen on PET-OMat-S v1.0.0, corrected to them), in the DFT code (125 atoms): 94 s on one H100.", "r²SCAN+rVV10 single points of a cluster lifted off its slab, with the search for lower states, in the DFT code, 2 runs (5 atoms): 18 to 23 s each on one H100.", "PBEsol points that relax a cluster, with the search for lower states, in the DFT code (125 atoms): 61 s on one H100.", "rev-vdW-DF2 points that relax a cluster, with the search for lower states, in the DFT code (125 atoms): 58 s on one H100."]}